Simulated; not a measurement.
{"series": "Single impacts of He at 25 eV on Si(100)-(2×1), with one H on each dimer atom, along the normal", "what_changes": "the aim", "about": "These values are gathered from the members' own records, and the series may have further members that aren't given here. A pair of members is compared in the methods that have both. The methods disagree on it if two put it in opposite orders, each by more than any stated margin, and it's otherwise too close to tell if one is within that margin. Signs are counted likewise. A percentage is null where the mean size is within the margin. Agreement between methods doesn't show that they're right.", "quantities": [{"quantity": "the share of its energy that the projectile takes away, in %", "methods_and_checks": ["Each value is from one trajectory of a neutral atom into a slab at rest, by Born–Oppenheimer dynamics in VASP in the functional that is named. It hasn't been checked against measurements. The periodic cells are small, which can change what leaves and the damage. Such cells were tested against much larger ones with Ar, on a learned potential. Where either cell lost an atom off its top, both lost as many in about 70%. The counts of broken bonds differed by 28% of their mean. Bonds are judged by distance."], "members": [{"member": "a point 0.1 Å from the highest Si atom", "note": "In r²SCAN: The He is reflected, and keeps 11.35 eV (45.4% of its energy). Knocked off the top: H. Once relaxed, atoms of the slab that have moved by over 1 Å: 1 H (it began 1.4 Å above the host's top), of which 1 took a like atom's place. The furthest move is 3.42 Å. Bonds between its remaining atoms that are broken: 1 Si–H. New ones: 1 Si–H (1.49 Å). Its own record lists a doubt.", "r²SCAN": 45.4}, {"member": "point 1 of an evenly scattered sequence", "note": "In r²SCAN: The He is reflected, and keeps 15.49 eV (62.0% of its energy). Nothing else leaves within 525 fs. No bond is left broken or new. Its own record lists a doubt.", "r²SCAN": 62.0}]}, {"quantity": "the projectile's greatest depth beneath the host's highest atom, in Å", "methods_and_checks": ["Each value is from one trajectory of a neutral atom into a slab at rest, by Born–Oppenheimer dynamics in VASP in the functional that is named. It hasn't been checked against measurements."], "members": [{"member": "a point 0.1 Å from the highest Si atom", "note": "Its own record lists a doubt.", "r²SCAN": -0.76}, {"member": "point 1 of an evenly scattered sequence", "note": "Its own record lists a doubt.", "r²SCAN": 1.71}]}, {"quantity": "the greatest kinetic energy of any of the slab's atoms, in eV", "methods_and_checks": ["Each value is from one trajectory of a neutral atom into a slab at rest, by Born–Oppenheimer dynamics in VASP in the functional that is named. It hasn't been checked against measurements."], "members": [{"member": "a point 0.1 Å from the highest Si atom", "note": "Its own record lists a doubt.", "r²SCAN": 6.85}, {"member": "point 1 of an evenly scattered sequence", "note": "Its own record lists a doubt.", "r²SCAN": 8.39}]}, {"quantity": "the potential energy at the step with the greatest force on the projectile, in eV", "methods_and_checks": ["Single points in VASP on structures from one r²SCAN trajectory for each member, counted from the slab at rest and the projectile far away. All the methods share those structures, and what an impact leaves is partly chance, so their agreement doesn't make a jump between members a trend. No such energy has been checked against a measurement."], "members": [{"member": "a point 0.1 Å from the highest Si atom", "note": "Its own record lists a doubt.", "r²SCAN": 12.51, "r²SCAN+rVV10": 12.47, "PBEsol": 12.29, "RPBE": 12.86}, {"member": "point 1 of an evenly scattered sequence", "note": "Its own record lists a doubt.", "r²SCAN": 21.87, "r²SCAN+rVV10": 21.84, "PBEsol": 21.76, "RPBE": 22.41}], "agreement": {"margin": 0.2, "all methods": {"on_each_member's_sign": {"agree": 2, "disagree": 0}, "on_each_pair's_order": {"agree": 1, "disagree": 0}}, "r²SCAN+rVV10 against r²SCAN": {"on_each_member's_sign": {"agree": 2, "disagree": 0}, "on_each_pair's_order": {"agree": 1, "disagree": 0}, "mean_difference": -0.035, "mean_absolute_difference_as_percent_of_the_mean_size": 0.2, "mean_absolute_difference_in_changes_between_members_as_percent_of_their_mean_size": 0.1}, "PBEsol against r²SCAN": {"on_each_member's_sign": {"agree": 2, "disagree": 0}, "on_each_pair's_order": {"agree": 1, "disagree": 0}, "mean_difference": -0.165, "mean_absolute_difference_as_percent_of_the_mean_size": 1.0, "mean_absolute_difference_in_changes_between_members_as_percent_of_their_mean_size": 1.2}, "RPBE against r²SCAN": {"on_each_member's_sign": {"agree": 2, "disagree": 0}, "on_each_pair's_order": {"agree": 1, "disagree": 0}, "mean_difference": 0.445, "mean_absolute_difference_as_percent_of_the_mean_size": 2.6, "mean_absolute_difference_in_changes_between_members_as_percent_of_their_mean_size": 2.0}}}]}